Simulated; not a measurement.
{"formula": "Ra2TeF2", "space_group": "I4/mmm", "property": "effective masses", "method": {"name": "r²SCAN+rVV10 without spin–orbit coupling or phonons, as the bare bands' conductivity masses, averaged over each edge's carriers at 300 K", "program": "The DFT code and BoltzTraP2 26.3.1", "known_error": "In our tests against HSE06 with spin–orbit coupling, r²SCAN's mean masses were 8% off for the electrons of 12 semiconductors and 13% off for the holes of nine, which were mostly too light."}, "notes": ["A carrier's mass is the harmonic mean over directions.", "The distance to the next band is the least at one k-point, among the states within 0.1 eV of the edge.", "Spin–orbit coupling on its heavy atoms can change the masses markedly.", "Spin–orbit coupling splits a degenerate valence top, and can make the holes' density-of-states mass lighter.", "Values are capped at 50 mₑ. A heavier mass is only rough, and the interpolation's noise can make it far too light.", "Coordinates of k are in the reciprocal axes of the conventional cell.", "The remaining notes are on the crystal's structure and ground state.", "Nearly all the compounds of Ra from which the hull is built are copies of like elements' compounds, so a missing competing phase is likelier than usual.", "The gap in r²SCAN+rVV10 is typically 20 to 30% too narrow, by our tests.", "With spin–orbit coupling a gap in r²SCAN+rVV10 is usually too narrow, so it needn't be nearer the real one than the gap without."], "structure": {"cell": {"a": 4.48, "c": 14.264}, "sites": [["Ra", "4e", 0, 0, 0.3581], ["Te", "2a", 0, 0, 0], ["F", "4d", 0, 0.5, 0.25]], "relaxed_in": "r²SCAN+rVV10", "starting_structure": "a guess, made by putting other elements into another crystal's structure, with its cell estimated from like compounds, by learned potentials and a fit to DFT's volumes"}, "values": {"electron_mass_mₑ": 0.7, "electron_masses_by_direction_mₑ": {"in the ab plane": 0.88, "along c": 0.5}, "electron_density_of_states_mass_mₑ": 0.7, "effective_density_of_conduction_states_at_300_K_per_cm3": 1.5e+19, "conduction_bottom_at": "zone-boundary point k = (0, 0, 1)", "distance_to_the_next_conduction_band_eV": 0.23, "hole_mass_mₑ": 0.88, "hole_masses_by_direction_mₑ": {"in the ab plane": 0.59, "along c": "over 50"}, "hole_density_of_states_mass_mₑ": 6.9, "effective_density_of_valence_states_at_300_K_per_cm3": 4.6e+20, "valence_top_at": "Γ", "distance_to_the_next_valence_band_eV": 0.0}, "ground_state": {"method": "r²SCAN+rVV10", "program": "dft", "energy_above_hull_meV_per_atom": 0, "magnetic_order": "none"}, "notes_on_the_results": {"notes": ["The valence band comes within 0.02 eV of its top at the zone-boundary point k = (0, 0, 1) too.", "Holes, whose edge lies at Γ: 0.59 mₑ in the ab plane and 88 along c, with a harmonic mean of 0.88. Their band comes within 0.02 eV of that edge at the zone-boundary point k = (0, 0, 1), where the gap counts as direct. Their density-of-states mass, with all bands and valleys, is 6.91 mₑ. Two bands meet at the edge, to within 5 meV."]}, "run_times": {"this_property": ["r²SCAN+rVV10 single point with band energies, 3 runs (5 atoms, 75 k-points): from 13 s (bands at 1 k-point) to 32 s (bands at 48 k-points) on 4 vCPUs (Intel Xeon), summing to 71 s.", "r²SCAN+rVV10 single point with band energies, 4 runs (5 atoms, 75 k-points): from 7 s (bands at 253 k-points) to 14 s (bands at 320 k-points) on 16 vCPUs, summing to 42 s.", "BoltzTraP2, band interpolation and Boltzmann transport (5 atoms, 4 bands, 695 irreducible k-points): 25 s on 4 vCPUs (AMD EPYC).", "Together these used 18 vCPU-minutes."]}}